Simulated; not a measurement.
{"property": "the binding of an adsorbed atom to a step, and its effect on the step's energy", "crystal": "hcp Ru", "terrace": "(0001)", "step": "the A step (close-packed, with a square microfacet)", "guest": "N", "series": ["Adsorbed atoms at the A step (close-packed, with a square microfacet) on Ru(0001), by the guest", "N adsorbed at steps, by the surface and its step"], "method": "Plane-wave PAW DFT in VASP 6.6.1, in r²SCAN+rVV10, PBEsol and RPBE, with the datasets N and Ru (made for PBE), a cutoff of 400 eV and 0.3 eV of first-order Methfessel–Paxton smearing, from which the energies are extrapolated to none. In rVV10, b is 11.95. PBEsol relaxed the atoms, keeping their symmetry, until no force passed 0.017 eV/Å, with rough real-space projectors and 5 k-points in the whole zone. Each method's energy is a single point on that structure, stretched to the method's own bulk lattice, on 9 k-points in PBEsol and as dense a mesh in the others. The runs have no spin. There is no spin–orbit, zero-point or thermal term. No reconstruction was tried, though some real faces and edges have one. The slab is a (01-19) vicinal face of 138 atoms, about 5 layers thick with its lowest 69 atoms held, whose terraces are 10.5 Å wide on average, between A and B steps in turn. It has one guest in each 8.1 Å along the steps. All sites share that cell and k-mesh, and the single points have a dipole correction.", "definitions": "The guest was relaxed from 4 hollow, bridge and top sites in the terrace's middle, and from 7 at the step: the hollows beside its edge or its foot, which is the lower terrace's first bare row, and the edge's bridges and tops. Of those starts, 3 were stopped after at most 15 steps, while still moving and over 0.5 eV above the lowest at the same place. Starts that ended alike are listed once, and one that slid to a repeat of a terrace's site nearer to a step is left out, though it can lie lower. Up to three sites at each place, within 0.15 eV of its lowest, then had each method's single point. No vibrations were calculated, so some sites may be saddles. Sites under the surface, at kinks or in place of a host's atom weren't tried, and may lie lower. The binding is the lowest energy in the terrace's middle less the lowest at the step, so a positive one means that the guest gathers at steps. The ratio of occupancies is the Boltzmann factor of that alone, for dilute guests in equilibrium. The change in the step's energy is for moving one guest from the terraces to each 8.1 Å of step. Distances are PBEsol's, with the edge and the terrace's plane taken at the unrelaxed sites, and neighbours' coordinates are along the step, across it towards the lower terrace, and up from the terrace. A change in the work function is from the clean slab's, is converged only to about 0.04 eV, and is left out where a run's density hadn't settled enough for that.", "known_errors": "This method missed our check against 30 observations of whether a guest gathers at steps, which asked it to beat always guessing steps. The sign of r²SCAN+rVV10's binding was right in 27 of the 29 that it was run on, and PBEsol's and RPBE's in 28 of 30, exactly as many as by that guess. Every wrong sign was that of a binding within about 0.06 eV of zero, and r²SCAN+rVV10's for Fe in Pt compared unlike magnetic states. The test is weak: only two of the observed guests stay on terraces, several were seen as rows and not as single atoms, and it doesn't test the binding's size. Those counts are for our usual k-mesh. On a denser one, r²SCAN+rVV10's binding of S on Cu(100) goes from just under zero to 0.02 eV, which makes that sign wrong too. The cell's size is the largest numerical error that we found. In PBEsol tests of guests on Cu, Mo and Ru, terraces about 1.5 times as wide moved the binding by 0.01 to 0.12 eV, which is 5 to 40% of those over 0.1 eV. From five to seven layers, that of Cu in Mo ranged from 0.30 to 0.35 eV. From five to eight, that of In in Cu fell from 0.13 to 0.09 eV, though on a denser k-mesh only from 0.11 to 0.10. Denser meshes moved four guests' bindings by at most 0.02 eV (17%), but that of S on a thinner slab of Cu(100) from 0.03 to 0.06 eV. For 40 guests on Cu and Ag that we chose for their sensitivity to the mesh, one 1.4 times as dense each way as our usual one moved the bindings by a median of 0.03 eV and by at most 0.05 eV, and those over 0.1 eV by 4 to 30%. On Al, a mesh 1.7 times as dense each way as our usual one moved them by up to 0.05 eV, which took that of Ag from 0.25 to 0.20 eV (20%). Relaxing in each method moved those of In and O on Cu, which have no spin, by under 0.01 eV (5%). In r²SCAN+rVV10 it lowered that of Mo in Cu, whose moment differs between methods, by 0.03 eV (19%). Randomly moved starts found no lower site in four cases.", "binding_to_the_step_eV": {"r²SCAN+rVV10": 0.06, "PBEsol": 0.05, "RPBE": 0.05}, "agreement": "Its sign is too close to tell in at least one method, which is within 0.05 eV of zero.", "lowest_at_the_step": {"r²SCAN+rVV10": "site 2", "PBEsol": "site 2", "RPBE": "site 2"}, "check_of_the_k_mesh": "On the relaxations' mesh, which is about 1.5 times as coarse each way, PBEsol's binding changes by -8 meV (16%), and its energies relative to the terrace by up to 8 meV. The values' own mesh usually errs by much less.", "log10_of_the_ratio_of_the_best_step_site's_occupancy_to_the_best_terrace_site's": {"25 °C": {"r²SCAN+rVV10": 1.0, "PBEsol": 0.8, "RPBE": 0.8}, "200 °C": {"r²SCAN+rVV10": 0.6, "PBEsol": 0.5, "RPBE": 0.5}, "400 °C": {"r²SCAN+rVV10": 0.4, "PBEsol": 0.4, "RPBE": 0.3}}, "change_in_the_step's_energy_at_this_coverage_meV_per_ang": {"r²SCAN+rVV10": -7, "PBEsol": -6, "RPBE": -6}, "clean_A_and_B_steps_mean_energy_from_thicker_slabs_meV_per_ang": {"r²SCAN+rVV10": 229, "PBEsol": 230, "RPBE": 187}, "sites": [{"site": 1, "place": "on the terrace, in an hcp hollow", "nearest_atoms": "3 Ru of the terrace at 1.91 Å", "above_the_terrace's_plane_ang": 0.99, "energy_relative_to_the_lowest_on_the_terrace_eV": {"r²SCAN+rVV10": 0.0, "PBEsol": 0.0, "RPBE": 0.0}, "neighbours_from_the_guest_ang": ["Ru 1.41 0.82 -0.99", "Ru -1.41 0.82 -0.99", "Ru 0.00 -1.65 -0.97", "Ru 0.00 0.00 -3.13"]}, {"site": 2, "place": "at the step, in an hcp hollow", "nearest_atoms": "2 Ru of the edge at 1.90 Å and 1 Ru of the terrace at 1.92 Å", "beyond_the_edge_ang": -0.71, "above_the_edge_ang": 0.87, "energy_relative_to_the_lowest_on_the_terrace_eV": {"r²SCAN+rVV10": -0.06, "PBEsol": -0.05, "RPBE": -0.05}, "neighbours_from_the_guest_ang": ["Ru 1.44 0.75 -0.98", "Ru -1.44 0.75 -0.98", "Ru 0.00 -1.70 -0.89", "Ru 0.00 -0.07 -3.01"]}, {"site": 3, "place": "at the step, in an hcp hollow", "nearest_atoms": "1 Ru of the terrace at 1.92 Å and 2 Ru of the foot at 1.93 Å", "beyond_the_edge_ang": 2.38, "above_the_edge_ang": -1.05, "energy_above_this_place's_lowest_in_the_relaxations_eV": {"PBEsol": 0.27}}, {"site": 4, "place": "at the step", "nearest_atoms": "2 Ru of the edge at 1.99 Å and 2 Ru of the foot at 2.11 Å", "beyond_the_edge_ang": 1.35, "above_the_edge_ang": -0.44, "energy_above_this_place's_lowest_in_the_relaxations_eV": {"PBEsol": 0.63}}, {"site": 5, "place": "at the step, in an fcc hollow", "nearest_atoms": "2 Ru of the terrace at 1.91 Å and 1 Ru of the foot at 1.94 Å", "beyond_the_edge_ang": 3.22, "above_the_edge_ang": -1.01, "energy_above_this_place's_lowest_in_the_relaxations_eV": {"PBEsol": 0.99}}, {"site": 6, "place": "at the step, in an fcc hollow", "nearest_atoms": "1 Ru of the edge at 1.94 Å and 2 Ru of the terrace at 1.96 Å", "beyond_the_edge_ang": -1.59, "above_the_edge_ang": 1.24, "energy_above_this_place's_lowest_in_the_relaxations_eV": {"PBEsol": 1.13}}, {"site": 7, "place": "at the step", "nearest_atoms": "1 Ru of the edge at 1.65 Å", "beyond_the_edge_ang": 0.81, "above_the_edge_ang": 1.45, "energy_above_this_place's_lowest_in_the_relaxations_eV": {"PBEsol": 1.69}}], "clean_slab_in_PBEsol": {"work_function_eV": 4.86, "atom_of_the_terrace": {"neighbours_within_3.1_ang": 9, "filled_d_states'_centre_relative_to_the_Fermi_level_eV": -2.71}, "atom_of_the_foot": {"neighbours_within_3.1_ang": 10, "filled_d_states'_centre_relative_to_the_Fermi_level_eV": -2.84}, "atom_of_the_edge": {"neighbours_within_3.1_ang": 7, "filled_d_states'_centre_relative_to_the_Fermi_level_eV": -2.55}}, "bulk_lattices_ang": {"r²SCAN+rVV10": {"a": 2.701, "c": 4.253}, "PBEsol": {"a": 2.687, "c": 4.235}, "RPBE": {"a": 2.728, "c": 4.299}}, "run_times": ["r²SCAN+rVV10 fit of a bulk lattice, in VASP (2 atoms): 517 s on 16 vCPUs (AMD EPYC).", "PBEsol fit of a bulk lattice, in VASP (2 atoms): 189 s on 16 vCPUs (AMD EPYC).", "RPBE fit of a bulk lattice, in VASP (2 atoms): 158 s on 16 vCPUs (AMD EPYC).", "PBEsol relaxation of a slab, in VASP, 16 runs (46 to 139 atoms): 730 to 6,601 s each on 32 vCPUs (AMD EPYC, Intel Xeon).", "PBEsol relaxation of a slab, in VASP, which ended unfinished, 8 runs (139 atoms): 3,666 to 7,512 s each on 32 vCPUs (AMD EPYC, Intel Xeon).", "PBEsol single point of a slab, in VASP, 7 runs (138 to 139 atoms): 1,852 to 4,052 s each on 32 vCPUs (AMD EPYC, Intel Xeon).", "r²SCAN+rVV10 single point of a slab, in VASP, 5 runs (139 atoms): 3,875 to 4,588 s each on 32 vCPUs (AMD EPYC).", "RPBE single point of a slab, in VASP, 5 runs (139 atoms): 1,974 to 2,896 s each on 32 vCPUs (AMD EPYC)."]}